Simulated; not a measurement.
{"material": "amorphous Ge₃₈As₁₅S₄₇", "family": "chalcogenide glasses", "design": {"Ge": 38, "As": 15, "Sb": 0, "Si": 0, "Ga": 0, "chalcogens": {"S": 100}}, "nominal_atomic_percent": {"Ge": 38, "As": 15, "S": 47.0}, "method": "One small cell of this glass, which a learned potential quenched from the melt. r²SCAN-D3 in the DFT code relaxed the atoms without spin, in a cell whose volume the potential had set, and HSE06 was run on the result. A gap lies between a cell's highest filled and lowest empty levels at Γ. The gap without tail states leaves about four orbitals per hundred atoms out of each band. The formation energy is from the elements' crystals, with no correction. The quench is many orders of magnitude faster than any real melt's, and the glass has no hydrogen or pores, so a deposited film may be denser or lighter. This composition may crystallise or unmix when it is really melted. In tests r²SCAN-D3 lowered the potential's resting cells by 20 to 75 meV/atom, so the potential's structures are approximate.", "check_against_measurements": "None of these values has been checked against measurements.", "atoms_in_the_cell": {"As": 12, "Ge": 30, "S": 37}, "shows_crystalline_order": false, "formation_energy_ev_per_atom": -0.171, "r2scan_gap_ev": 0.665, "r2scan_gap_without_tail_states_ev": 1.752, "hse06_gap_ev": 0.963, "hse06_gap_without_tail_states_ev": 2.229, "relaxation": {"converged": true, "steps": 11, "energy_change_ev": -1.655, "largest_force_left_ev_per_angstrom": 0.034}, "structure_from_the_learned_potential": {"cubic_cell_side_angstrom": 12.633, "positions_angstrom": {"As": [[7.124, 6.158, 4.79], [8.424, 10.942, 11.408], [7.554, 8.257, 1.149], [2.342, 11.639, 12.128], [8.796, 10.376, 1.206], [4.149, 0.801, 8.751], [11.981, 9.715, 11.396], [1.654, 9.266, 12.174], [2.911, 2.76, 7.899], [10.895, 7.482, 11.354], [0.167, 12.39, 8.541], [9.527, 1.283, 0.777]], "Ge": [[0.729, 1.786, 7.207], [0.321, 0.256, 0.551], [9.283, 8.077, 9.502], [11.247, 9.902, 1.128], [2.161, 3.68, 12.133], [6.692, 8.26, 9.903], [4.315, 5.382, 9.128], [6.515, 10.868, 4.218], [2.755, 8.518, 10.103], [4.394, 7.94, 3.299], [10.748, 10.54, 6.528], [6.779, 3.447, 4.433], [9.915, 3.494, 12.424], [0.742, 2.755, 1.554], [5.179, 1.814, 10.719], [3.822, 4.816, 3.126], [8.036, 0.44, 5.647], [11.623, 7.84, 4.242], [0.18, 6.178, 10.389], [2.769, 1.14, 4.846], [2.389, 11.982, 9.698], [7.672, 0.601, 11.931], [12.204, 3.897, 9.646], [4.134, 11.365, 3.796], [1.537, 5.819, 5.364], [9.329, 6.517, 1.254], [6.83, 8.446, 3.522], [9.162, 5.515, 3.571], [7.312, 6.506, 7.22], [10.06, 0.162, 8.721]], "S": [[3.898, 6.452, 5.011], [3.836, 2.854, 5.807], [8.886, 3.313, 3.371], [7.698, 0.049, 3.478], [11.979, 3.514, 7.449], [0.603, 1.483, 4.987], [10.246, 0.173, 6.199], [11.025, 5.743, 4.769], [0.883, 8.1, 5.278], [4.46, 3.903, 11.19], [3.318, 10.152, 8.747], [6.201, 8.392, 7.678], [3.285, 11.852, 5.835], [9.493, 6.718, 7.737], [3.514, 0.692, 2.8], [10.009, 9.346, 4.789], [1.488, 4.985, 3.123], [1.3, 7.361, 8.839], [2.969, 9.656, 2.904], [0.286, 10.751, 6.961], [6.345, 10.304, 10.855], [5.537, 0.717, 0.015], [10.09, 3.427, 10.196], [6.534, 4.906, 8.578], [9.738, 10.295, 8.515], [1.703, 5.91, 11.993], [7.472, 2.41, 6.446], [8.189, 4.862, 0.085], [11.003, 0.337, 11.96], [7.356, 1.886, 10.125], [12.364, 11.483, 2.259], [1.046, 2.435, 10.517], [4.212, 6.556, 1.575], [11.702, 4.235, 0.882], [6.881, 11.343, 6.417], [4.625, 7.3, 10.738], [11.969, 7.916, 2.013]]}}, "structure_relaxed_by_dft": {"cubic_cell_side_angstrom": 12.633, "positions_angstrom": {"As": [[7.294, 6.135, 4.748], [8.272, 10.802, 11.335], [7.642, 8.198, 1.195], [2.137, 11.538, 12.121], [8.624, 10.425, 1.181], [4.144, 0.584, 8.718], [11.819, 9.457, 11.438], [1.499, 9.179, 12.286], [3.128, 2.657, 7.832], [10.739, 7.195, 11.548], [0.2, 12.521, 8.487], [9.546, 1.123, 0.644]], "Ge": [[0.854, 1.917, 7.23], [0.264, 0.385, 0.445], [9.11, 8.048, 9.696], [11.071, 10.011, 1.085], [2.254, 3.626, 12.218], [6.462, 8.19, 9.899], [4.11, 5.348, 9.044], [6.677, 10.809, 4.326], [2.458, 8.46, 10.139], [4.585, 7.772, 3.153], [10.706, 10.915, 6.594], [7.061, 3.335, 4.132], [9.866, 3.45, 12.535], [0.587, 3.218, 2.144], [5.169, 1.749, 10.617], [3.812, 4.684, 3.025], [8.048, 0.514, 5.664], [11.68, 8.122, 4.386], [0.119, 6.067, 10.564], [2.84, 0.991, 4.817], [2.32, 11.89, 9.729], [7.632, 0.52, 11.82], [12.163, 3.851, 9.752], [4.254, 11.213, 3.782], [1.48, 5.955, 5.176], [9.52, 6.552, 1.292], [6.924, 8.356, 3.562], [9.456, 5.55, 3.646], [7.295, 6.515, 7.236], [10.213, 0.389, 8.961]], "S": [[3.952, 6.352, 4.862], [3.961, 2.676, 5.743], [9.349, 3.338, 3.556], [7.865, 12.567, 3.514], [12.031, 3.579, 7.529], [0.69, 1.571, 5.018], [10.259, 0.457, 6.144], [11.186, 6.026, 4.99], [1.074, 8.32, 5.091], [4.464, 3.871, 11.099], [3.107, 10.044, 8.738], [6.175, 8.391, 7.593], [3.263, 11.666, 5.763], [9.397, 6.561, 8.031], [3.594, 0.524, 2.787], [10.054, 9.59, 4.93], [1.476, 5.338, 2.801], [0.938, 7.334, 8.902], [3.319, 9.558, 2.623], [0.264, 10.908, 6.945], [6.148, 10.216, 10.902], [5.525, 0.724, 12.587], [10.059, 3.46, 10.283], [6.35, 4.886, 8.431], [9.696, 10.753, 8.554], [1.779, 5.866, 12.002], [7.407, 2.485, 6.319], [8.225, 4.908, 0.277], [10.883, 0.118, 11.738], [7.333, 1.76, 9.969], [12.271, 11.528, 2.145], [1.122, 2.48, 10.502], [4.59, 6.315, 1.513], [11.679, 4.397, 0.822], [6.972, 11.365, 6.479], [4.409, 7.283, 10.616], [11.603, 8.026, 2.131]]}}, "run_times": ["a learned potential's quench at 0.5 K/ps in LAMMPS, 4 melts to a run, 4 runs (400 atoms): 5,327 to 8,624 s each on 4 vCPUs (AMD EPYC, Intel Xeon).", "a learned potential's quench of 6 small cells in LAMMPS (79 atoms): 218 s on 4 vCPUs (AMD EPYC).", "r²SCAN-D3 relaxation, 6 runs (79 to 81 atoms): 66 to 331 s each on 16 vCPUs (AMD EPYC, Intel Xeon).", "r²SCAN-D3 single point, 6 runs (79 to 81 atoms): 7 to 19 s each on 16 vCPUs (AMD EPYC, Intel Xeon).", "HSE06 single point, 6 runs (79 to 81 atoms): 19 to 56 s each on 16 vCPUs (AMD EPYC, Intel Xeon)."]}